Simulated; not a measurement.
{"series": "Substitutional Zr at the 1/2⟨111⟩ edge dislocation in bcc elements", "what_changes": "the host", "about": "These values are gathered from the members' own records, and the series may have further members that aren't given here. A pair of members is compared in the methods that have both. The methods disagree on it if two put it in opposite orders, each by more than any stated margin, and it's otherwise too close to tell if one is within that margin. Signs are counted likewise. A percentage is null where the mean size is within the margin. Agreement between methods doesn't show that they're right.", "quantities": [{"quantity": "the binding energy at the best place found, in eV (positive for attraction)", "methods_and_checks": ["Plane-wave PAW DFT, on periodic arrays of dislocations 1 to 4 nm apart. PBEsol relaxed the structures, or RPBE those of Fe, Co and Ni, and the other methods are single points. This kind of calculation narrowly missed its check against measurements. r²SCAN gave 9 of 13 bindings within a factor of 1.5 (median error 18%), while H in Al, N in Fe, O in Ta and Ag in Al were 36 to 70% too weak. Differences between like cases had 13 of 16 signs right, but a median error of 53%, where 50% was allowed. That covers only the hosts Al, Fe, Ni, Cu, Ag, Ta and W."], "members": [{"member": "Mo", "PBEsol": 0.94, "r²SCAN": 1.03, "RPBE": 0.92}, {"member": "Ta", "PBEsol": 0.62, "r²SCAN": 0.64, "RPBE": 0.59}, {"member": "W", "PBEsol": 1.17, "r²SCAN": 1.4, "RPBE": 1.2}], "agreement": {"margin": 0.03, "all methods": {"on_each_member's_sign": {"agree": 3, "disagree": 0}, "on_each_pair's_order": {"agree": 3, "disagree": 0}}, "r²SCAN against PBEsol": {"on_each_member's_sign": {"agree": 3, "disagree": 0}, "on_each_pair's_order": {"agree": 3, "disagree": 0}, "mean_difference": 0.113, "mean_absolute_difference_as_percent_of_the_mean_size": 12.5, "mean_absolute_difference_in_changes_between_members_as_percent_of_their_mean_size": 38.2}, "RPBE against PBEsol": {"on_each_member's_sign": {"agree": 3, "disagree": 0}, "on_each_pair's_order": {"agree": 3, "disagree": 0}, "mean_difference": -0.00667, "mean_absolute_difference_as_percent_of_the_mean_size": 2.9, "mean_absolute_difference_in_changes_between_members_as_percent_of_their_mean_size": 10.9}}}]}